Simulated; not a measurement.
{"material": "I4₁md TaAs(103) on I-42d ZnCN₂(110)", "family": "metals on semiconductors and insulators", "design": {"substrate": "ZnCN2", "film": "TaAs", "fit": 1}, "method": "One abrupt interface between two stoichiometric slabs in vacuum, at 0 K, with the film strained to the substrate. Indices are on the axes of each space group's standard setting. Each crystal was relaxed beforehand in r²SCAN+rVV10 in VASP. The learned potential PET-MAD ranked its faces and endings, and with D3 chose the arrangement, and but for magnetic metals and some other magnets set the film's thinning and inner displacements and each slab's far face, which DFT holds as they are. r²SCAN+rVV10 in our DFT code (PAW, 480 eV, dipole correction) relaxed up to 6 Å on each side of the interface, and the same atoms of each slab alone, for up to three pairs of endings. The values are those of the pair with the highest work of separation less the cost of its two cuts, which is the potential's less what the bare slabs gain in DFT. Band edges are those of the unstrained bulk crystals in HSE06, plus any spin–orbit shift from r²SCAN in VASP, lined up by the atoms' potentials in each slab's middle, and followed to the interface along any field there.", "check_against_measurements": {"summary": "The barriers were compared with published measurements on 249 pairs, whatever face was measured and with a pair's two barriers related by its measured gap, and were 0.45 eV off for electrons and 0.53 for holes (root mean square), with the largest misses on wide gaps. Their differences between two substrates under one metal beat predicting none, though for electrons only narrowly without the gaps of over 5 eV, but those between two metals on one substrate didn't: they were 0.44 eV off against 0.38, though 70% of those measured at 0.2 eV or more had the right sign. The works were compared with those of 62 pairs, mostly from liquid drops on ceramics or glass and then raised by 28% (the median by which the solid metals' calculated surface energies exceed their liquids' measured surface tensions), and were 0.76 J/m² too high on average, most of all on nitrides, SiC and diamond, and their differences were worse than predicting none (1.04 against 0.54 J/m²). The dipole is unchecked. Where two metals' barriers were calculated to differ by 0.65 eV or more, the measured difference was typically a third of that, so a ranking of metals is the calculation's, and may not hold in real contacts. The 25 electron barriers that were calculated at 0.6 eV or less, with 1.5 eV or more for holes, were 0.5 eV too low on average. About a fifth of the library was added after this comparison: most of its magnets, ordered alloys and semimetals, every crystal of over 24 atoms, and those with Pr, Nd or a noble gas. Eleven electron barriers with those metals, seven of them Cr's, were then 0.77 eV off, or 0.43 without Cr on BN, which was 2.2 eV too low. Three more were stopped unfinished.", "properties": {"electron barrier": {"bar": "missed, with an error in a change of substrate of 0.63 eV, against a bar of 0.40 and 1.31 for predicting no change", "least_change_taken_as_resolved": "0.65 eV"}, "hole barrier": {"bar": "missed, with an error in a change of substrate of 0.80 eV, against a bar of 0.40 and 1.71 for predicting no change", "least_change_taken_as_resolved": "0.8 eV"}}, "failed": {"a barrier's change between two metals on one substrate": "an error of 0.44 eV, against a bar of 0.40 and 0.38 for predicting no change", "work of separation": "an error in a change of 1.04 J/m², against a bar of 0.45 and 0.54 for predicting no change"}}, "known_limit": "Against measurements of liquid metals on crystals with a gap, this method's works of separation did worse than predicting no change. They are those of ideal, clean faces, and can be many times the measured ones, above all on diamond, SiC and nitrides. Our DFT code often warns that a k-mesh, which is shifted off Γ, lacks the crystal's symmetry. For 107 bulk crystals with that warning, the HSE06 gaps were within 0.1 eV of VASP's. Its effect on the slabs is untested.", "warnings": ["Nothing tests whether the two crystals would react, or whether this interface could be grown. Other faces, endings or oxygen contents can give very different values."], "caution": "Some of these results are doubtful; see the notes after them.", "substrate": {"formula": "ZnCN2", "space_group": "I-42d", "lattice_lengths_A": [8.693, 8.693, 5.449], "face": "(110)", "cells_in_the_ending": 1, "outer_planes_before_relaxing": "N, ZnC at 0.5 Å, N₂ at 0.8 Å, ZnC at 1.1 Å", "hse06_gap_eV": 4.92, "r2scan_rvv10_gap_without_spin_orbit_coupling_eV": 3.79, "spin_orbit_coupling_included": true, "bare_ionisation_energy_eV": 7.4, "bare_electron_affinity_eV": 2.48}, "film": {"formula": "TaAs", "space_group": "I4_1md", "lattice_lengths_A": [3.437, 3.437, 11.67], "face": "(103)", "cells_in_the_ending": 1, "outer_planes_before_relaxing": "As, TaAs at 0.6 Å, Ta at 1.3 Å, As at 2.6 Å", "note": "The lattice lengths are the unstrained crystal's, and the bare levels the strained film's.", "bare_work_function_eV": 4.83}, "fit": "4 cells of TaAs(103) on 3 of ZnCN₂(110), with [010] along [1-1-1], in 100.5 Å² and 224 atoms; the film is strained by −2.1% and −4.1% in the plane and +2.2% along its normal", "values": {"electron_barrier_eV": 2.95, "hole_barrier_eV": 1.97, "work_of_separation_J_per_m2": 0.49, "shortest_distance_across_A": 2.19, "interface_dipole_eV": -0.6}, "standard_errors": {}, "definitions": {"electron_barrier_eV": "The substrate's conduction edge less the Fermi level.", "hole_barrier_eV": "The Fermi level less the substrate's valence edge.", "work_of_separation_J_per_m2": "The energy to part the interface into two relaxed slabs, with the film still strained.", "shortest_distance_across_A": "The shortest distance between an atom of the substrate and one of the film.", "interface_dipole_eV": "How far joining raises the film's levels against the substrate's, from where a common vacuum level puts them."}, "search": ["the learned potential PET-MAD, with D3's dispersion, relaxed 32 placings, and has a work of separation of 0.66 J/m² for this one", "ZnCN₂ ends, before relaxing and in one cell of its face, in N, ZnC at 0.5 Å, N₂ at 0.8 Å, ZnC at 1.1 Å", "TaAs ends, before relaxing and in one cell of its face, in As, TaAs at 0.6 Å, Ta at 1.3 Å, As at 2.6 Å"], "other_endings": [], "bonding": "shortest distance across 2.19 Å (Ta–N, the film's atom first); contacts within 1.17 times their covalent radii and 0.7 Å of both atoms' shortest: Ta–N 1.0 per nm² at 2.19 Å, As–Zn 2.0 per nm² at 2.55–2.61 Å", "structure": {"cell_A": [[-2.725, 6.147, 0.0], [-13.623, -6.147, 0.0], [0.0, 0.0, 44.8]], "symbols": "N C Zn N N Zn C N N C Zn N N Zn C N N C Zn N N Zn C N N C Zn N N Zn C N N C Zn N N Zn C N N C Zn N N Zn C N N C Zn N N Zn C N N C Zn N N Zn C N N C Zn N N Zn C N N C Zn N N Zn C N N C Zn N N Zn C N N C Zn N N Zn C N N C Zn N N Zn C N N C Zn N N Zn C N N C Zn N N Zn C N N C Zn N N Zn C N N C Zn N N Zn C N N C Zn N N Zn C N Ta Ta As As Ta Ta As As Ta Ta As As Ta Ta As As Ta Ta As As Ta Ta As As Ta Ta As As Ta Ta As As Ta Ta As As Ta Ta As As Ta Ta As As Ta Ta As As Ta Ta As As Ta Ta As As Ta Ta As As Ta Ta As As Ta Ta As As Ta Ta As As Ta Ta As As Ta Ta As As", "substrate_atoms": 144, "positions_from_the_learned_potential_A": [[-7.2, 1.43, 7.14], [-6.1, 1.83, 7.37], [-4.85, 4.11, 7.96], [-4.94, 2.26, 7.58], [-3.66, -0.87, 7.89], [-8.86, 1.15, 8.02], [-4.78, -1.21, 8.25], [-5.88, -1.47, 8.68], [-8.66, 1.42, 10.07], [-7.54, 1.14, 10.47], [-3.4, 4.97, 10.67], [-6.42, 0.79, 10.82], [-5.02, 3.85, 10.91], [-4.78, 1.84, 11.16], [-6.13, 4.22, 11.28], [-4.51, -1.6, 11.68], [-9.97, 1.61, 13.15], [-8.85, 1.95, 13.53], [-4.77, -1.82, 13.66], [-7.74, 2.33, 13.87], [-3.65, 5.41, 14.02], [-6.13, 1.26, 14.22], [-4.77, 5.02, 14.35], [-5.88, 4.69, 14.74], [-5.88, 1.46, 16.22], [-10.22, 1.13, 16.6], [-3.41, -1.26, 16.74], [-9.1, 0.74, 16.94], [-7.74, 3.81, 17.09], [-7.49, 1.82, 17.3], [-6.13, -1.95, 17.43], [-4.52, 4.53, 17.81], [-7.26, 1.65, 19.33], [-6.12, 1.91, 19.7], [-4.79, 4.24, 19.76], [-4.98, 2.24, 20.01], [-3.67, -0.8, 20.08], [-8.86, 1.32, 20.41], [-4.81, -1.14, 20.34], [-5.94, -1.44, 20.67], [-8.7, 1.43, 22.49], [-7.54, 1.11, 22.71], [-3.4, 4.79, 22.77], [-6.39, 0.71, 22.82], [-4.89, 3.61, 23.18], [-4.71, 1.65, 23.3], [-6.08, 3.99, 23.11], [-4.5, -1.87, 23.2], [-1.75, 1.43, 7.14], [-14.28, -4.32, 7.37], [-13.02, -2.03, 7.96], [-13.12, -3.89, 7.58], [-14.56, -0.87, 7.89], [-3.41, 1.15, 8.02], [-15.68, -1.21, 8.25], [-3.16, 4.68, 8.68], [-3.21, 1.42, 10.07], [-2.09, 1.14, 10.47], [-11.58, -1.18, 10.67], [-0.97, 0.79, 10.82], [-13.19, -2.3, 10.91], [-12.96, -4.31, 11.16], [-14.3, -1.92, 11.28], [-15.4, -1.6, 11.68], [-4.52, 1.61, 13.15], [-3.41, 1.95, 13.53], [-2.04, 4.33, 13.66], [-2.29, 2.33, 13.87], [-11.83, -0.74, 14.02], [-0.68, 1.26, 14.22], [-12.94, -1.13, 14.35], [-14.06, -1.46, 14.74], [-14.06, -4.69, 16.22], [-4.77, 1.13, 16.6], [-14.3, -1.26, 16.74], [-3.65, 0.74, 16.94], [-2.29, 3.81, 17.09], [-2.04, 1.82, 17.3], [-3.41, 4.2, 17.43], [-12.69, -1.61, 17.81], [-1.72, 1.62, 19.31], [-14.22, -4.23, 19.7], [-12.91, -1.86, 19.83], [-13.1, -3.87, 20.04], [-14.53, -0.8, 20.18], [-3.34, 1.17, 20.35], [-15.68, -1.15, 20.43], [-3.19, 4.69, 20.76], [-3.04, 1.25, 22.37], [-1.9, 1.01, 22.76], [-11.6, -1.29, 22.94], [-0.77, 0.67, 23.07], [-13.09, -2.53, 22.99], [-12.76, -4.42, 23.41], [-14.26, -2.15, 23.22], [-15.35, -1.82, 23.53], [-12.65, 1.43, 7.14], [-11.55, 1.83, 7.37], [-7.57, -2.03, 7.96], [-10.39, 2.26, 7.58], [-9.11, -0.87, 7.89], [-11.58, -4.99, 8.02], [-10.23, -1.21, 8.25], [-11.33, -1.47, 8.68], [-11.38, -4.73, 10.07], [-12.99, 1.14, 10.47], [-6.13, -1.18, 10.67], [-11.87, 0.79, 10.82], [-7.75, -2.3, 10.91], [-10.23, 1.84, 11.16], [-8.85, -1.92, 11.28], [-9.96, -1.6, 11.68], [-12.69, -4.53, 13.15], [-11.58, -4.2, 13.53], [-10.22, -1.82, 13.66], [-10.46, -3.81, 13.87], [-6.38, -0.74, 14.02], [-11.58, 1.26, 14.22], [-7.49, -1.13, 14.35], [-8.61, -1.46, 14.74], [-11.33, 1.46, 16.22], [-12.94, -5.02, 16.6], [-8.85, -1.26, 16.74], [-14.55, 0.74, 16.94], [-10.46, -2.33, 17.09], [-10.22, -4.33, 17.3], [-11.58, -1.95, 17.43], [-7.24, -1.61, 17.81], [-12.68, 1.6, 19.28], [-11.59, 1.94, 19.7], [-7.6, -1.82, 19.74], [-10.5, 2.35, 20.08], [-9.13, -0.69, 20.2], [-11.51, -4.99, 20.38], [-10.25, -0.99, 20.56], [-11.38, -1.23, 20.97], [-10.98, -4.81, 22.37], [-12.76, 1.14, 23.08], [-6.22, -1.28, 22.63], [-11.8, 0.9, 23.86], [-7.85, -2.26, 23.25], [-10.05, 1.97, 23.76], [-8.95, -1.98, 23.67], [-10.08, -1.78, 24.13], [-5.4, 0.34, 37.17], [-2.35, 1.7, 36.74], [-6.4, -1.94, 37.66], [-3.29, -0.56, 36.19], [-7.26, -0.49, 35.36], [-4.45, 0.76, 34.28], [-2.09, 1.84, 34.28], [-5.48, -1.54, 33.66], [-1.86, 0.1, 32.39], [-6.49, -0.16, 31.66], [-4.18, 0.9, 31.7], [-1.32, 2.18, 30.97], [-3.9, -0.81, 29.81], [-0.99, 0.5, 29.03], [-6.22, -0.0, 29.1], [-3.33, 1.3, 28.45], [-5.91, -1.69, 27.17], [-3.06, -0.48, 26.68], [-0.79, 0.57, 26.38], [-5.21, 0.45, 25.7], [-11.53, -4.27, 37.17], [-8.48, -2.91, 36.74], [-15.26, -0.4, 37.66], [-12.15, 0.98, 36.19], [-13.39, -5.1, 35.36], [-10.58, -3.85, 34.28], [-8.22, -2.77, 34.28], [-14.34, -0.0, 33.66], [-10.71, 1.64, 32.39], [-12.62, -4.77, 31.66], [-10.31, -3.71, 31.7], [-7.45, -2.42, 30.97], [-12.71, 0.74, 29.75], [-9.89, 2.01, 28.95], [-12.31, -4.61, 29.11], [-9.5, -3.36, 28.22], [-14.78, -0.19, 27.19], [-11.97, 1.05, 26.25], [-9.57, 2.16, 26.27], [-11.62, -4.27, 25.61], [-6.76, 3.41, 37.17], [-3.71, 4.78, 36.74], [-7.77, 1.13, 37.66], [-4.65, 2.52, 36.19], [-8.62, 2.58, 35.36], [-5.81, 3.84, 34.28], [-3.45, 4.91, 34.28], [-6.85, 1.53, 33.66], [-3.22, 3.17, 32.39], [-7.86, 2.92, 31.66], [-5.54, 3.98, 31.7], [-2.69, 5.26, 30.97], [-5.26, 2.26, 29.81], [-2.35, 3.56, 29.04], [-7.58, 3.07, 29.09], [-4.68, 4.36, 28.51], [-7.25, 1.36, 27.17], [-4.46, 2.69, 26.64], [-2.16, 3.67, 26.37], [-6.7, 3.48, 25.8], [-12.89, -1.2, 37.17], [-9.84, 0.17, 36.74], [-13.9, -3.48, 37.66], [-10.78, -2.09, 36.19], [-14.75, -2.03, 35.36], [-11.94, -0.77, 34.28], [-9.58, 0.3, 34.28], [-12.98, -3.08, 33.66], [-9.35, -1.44, 32.39], [-13.99, -1.69, 31.66], [-11.67, -0.63, 31.7], [-8.82, 0.65, 30.97], [-11.34, -2.33, 29.76], [-8.53, -1.07, 28.98], [-13.67, -1.53, 29.11], [-10.86, -0.27, 28.23], [-13.45, -3.28, 27.21], [-10.52, -1.97, 26.26], [-8.2, -0.88, 26.4], [-12.91, -1.25, 25.77]], "relaxed_positions_A": [[-7.2, 1.43, 7.14], [-6.1, 1.83, 7.37], [-4.85, 4.11, 7.96], [-4.94, 2.26, 7.58], [-3.66, -0.87, 7.89], [-8.86, 1.15, 8.02], [-4.78, -1.21, 8.25], [-5.88, -1.47, 8.68], [-8.66, 1.42, 10.07], [-7.54, 1.14, 10.47], [-3.4, 4.97, 10.67], [-6.42, 0.79, 10.82], [-5.02, 3.85, 10.91], [-4.78, 1.84, 11.16], [-6.13, 4.22, 11.28], [-4.51, -1.6, 11.68], [-9.97, 1.61, 13.15], [-8.85, 1.95, 13.53], [-4.77, -1.82, 13.66], [-7.74, 2.33, 13.87], [-3.65, 5.41, 14.02], [-6.13, 1.26, 14.22], [-4.77, 5.02, 14.35], [-5.88, 4.69, 14.74], [-5.88, 1.46, 16.22], [-10.22, 1.13, 16.6], [-3.41, -1.26, 16.74], [-9.1, 0.74, 16.94], [-7.74, 3.81, 17.09], [-7.49, 1.82, 17.3], [-6.13, -1.95, 17.43], [-4.52, 4.53, 17.81], [-7.25, 1.66, 19.33], [-6.11, 1.93, 19.7], [-4.79, 4.29, 19.79], [-4.98, 2.28, 20.02], [-3.67, -0.77, 20.1], [-8.86, 1.36, 20.43], [-4.81, -1.12, 20.38], [-5.94, -1.41, 20.72], [-8.66, 1.5, 22.49], [-7.5, 1.17, 22.73], [-3.36, 4.86, 22.8], [-6.36, 0.76, 22.87], [-4.88, 3.71, 23.1], [-4.7, 1.76, 23.25], [-6.07, 4.11, 23.12], [-4.48, -1.72, 23.29], [-1.75, 1.43, 7.14], [-14.28, -4.32, 7.37], [-13.02, -2.03, 7.96], [-13.12, -3.89, 7.58], [-14.56, -0.87, 7.89], [-3.41, 1.15, 8.02], [-15.68, -1.21, 8.25], [-3.16, 4.68, 8.68], [-3.21, 1.42, 10.07], [-2.09, 1.14, 10.47], [-11.58, -1.18, 10.67], [-0.97, 0.79, 10.82], [-13.19, -2.3, 10.91], [-12.96, -4.31, 11.16], [-14.3, -1.92, 11.28], [-15.4, -1.6, 11.68], [-4.52, 1.61, 13.15], [-3.41, 1.95, 13.53], [-2.04, 4.33, 13.66], [-2.29, 2.33, 13.87], [-11.83, -0.74, 14.02], [-0.68, 1.26, 14.22], [-12.94, -1.13, 14.35], [-14.06, -1.46, 14.74], [-14.06, -4.69, 16.22], [-4.77, 1.13, 16.6], [-14.3, -1.26, 16.74], [-3.65, 0.74, 16.94], [-2.29, 3.81, 17.09], [-2.04, 1.82, 17.3], [-3.41, 4.2, 17.43], [-12.69, -1.61, 17.81], [-1.73, 1.62, 19.29], [-14.23, -4.22, 19.67], [-12.91, -1.84, 19.85], [-13.11, -3.85, 20.01], [-14.52, -0.76, 20.14], [-3.34, 1.21, 20.36], [-15.67, -1.12, 20.42], [-3.17, 4.74, 20.76], [-3.02, 1.35, 22.36], [-1.89, 1.09, 22.75], [-11.57, -1.26, 22.96], [-0.76, 0.74, 23.08], [-13.09, -2.48, 23.0], [-12.73, -4.37, 23.41], [-14.24, -2.07, 23.26], [-15.32, -1.68, 23.59], [-12.65, 1.43, 7.14], [-11.55, 1.83, 7.37], [-7.57, -2.03, 7.96], [-10.39, 2.26, 7.58], [-9.11, -0.87, 7.89], [-11.58, -4.99, 8.02], [-10.23, -1.21, 8.25], [-11.33, -1.47, 8.68], [-11.38, -4.73, 10.07], [-12.99, 1.14, 10.47], [-6.13, -1.18, 10.67], [-11.87, 0.79, 10.82], [-7.75, -2.3, 10.91], [-10.23, 1.84, 11.16], [-8.85, -1.92, 11.28], [-9.96, -1.6, 11.68], [-12.69, -4.53, 13.15], [-11.58, -4.2, 13.53], [-10.22, -1.82, 13.66], [-10.46, -3.81, 13.87], [-6.38, -0.74, 14.02], [-11.58, 1.26, 14.22], [-7.49, -1.13, 14.35], [-8.61, -1.46, 14.74], [-11.33, 1.46, 16.22], [-12.94, -5.02, 16.6], [-8.85, -1.26, 16.74], [-14.55, 0.74, 16.94], [-10.46, -2.33, 17.09], [-10.22, -4.33, 17.3], [-11.58, -1.95, 17.43], [-7.24, -1.61, 17.81], [-12.66, 1.6, 19.27], [-11.58, 1.97, 19.69], [-7.58, -1.77, 19.76], [-10.49, 2.39, 20.08], [-9.11, -0.64, 20.18], [-11.51, -4.95, 20.37], [-10.22, -1.0, 20.54], [-11.34, -1.3, 20.94], [-11.06, -4.74, 22.33], [-12.74, 1.12, 22.88], [-6.23, -1.26, 22.71], [-11.7, 0.77, 23.46], [-7.84, -2.26, 23.3], [-10.09, 1.93, 23.76], [-8.94, -2.0, 23.73], [-10.08, -1.82, 24.2], [-5.44, 0.27, 37.28], [-2.39, 1.64, 36.85], [-6.45, -2.01, 37.76], [-3.33, -0.63, 36.29], [-7.3, -0.56, 35.47], [-4.49, 0.69, 34.38], [-2.13, 1.77, 34.39], [-5.53, -1.61, 33.76], [-1.9, 0.03, 32.5], [-6.53, -0.23, 31.77], [-4.22, 0.83, 31.81], [-1.36, 2.12, 31.08], [-3.92, -0.88, 29.88], [-1.02, 0.43, 29.12], [-6.25, -0.08, 29.17], [-3.35, 1.23, 28.55], [-5.89, -1.76, 27.24], [-3.08, -0.5, 26.73], [-0.79, 0.54, 26.46], [-5.25, 0.37, 25.74], [-11.57, -4.34, 37.28], [-8.52, -2.98, 36.85], [-15.3, -0.47, 37.76], [-12.19, 0.91, 36.29], [-13.43, -5.17, 35.47], [-10.62, -3.92, 34.38], [-8.26, -2.84, 34.39], [-14.38, -0.07, 33.76], [-10.75, 1.57, 32.5], [-12.67, -4.84, 31.77], [-10.35, -3.78, 31.81], [-7.5, -2.49, 31.08], [-12.74, 0.67, 29.83], [-9.92, 1.94, 29.04], [-12.35, -4.66, 29.17], [-9.53, -3.38, 28.38], [-14.79, -0.25, 27.27], [-11.99, 1.05, 26.53], [-9.62, 2.09, 26.32], [-11.57, -4.32, 25.68], [-6.81, 3.35, 37.28], [-3.75, 4.71, 36.85], [-7.81, 1.06, 37.76], [-4.7, 2.45, 36.29], [-8.66, 2.51, 35.47], [-5.85, 3.77, 34.38], [-3.49, 4.84, 34.39], [-6.89, 1.46, 33.76], [-3.26, 3.1, 32.5], [-7.9, 2.85, 31.77], [-5.58, 3.91, 31.81], [-2.73, 5.19, 31.08], [-5.29, 2.2, 29.88], [-2.38, 3.5, 29.13], [-7.62, 2.99, 29.18], [-4.71, 4.29, 28.56], [-7.25, 1.32, 27.24], [-4.44, 2.57, 26.7], [-2.17, 3.63, 26.47], [-6.66, 3.42, 25.87], [-12.94, -1.26, 37.28], [-9.88, 0.1, 36.85], [-13.94, -3.55, 37.76], [-10.83, -2.16, 36.29], [-14.79, -2.1, 35.47], [-11.98, -0.84, 34.38], [-9.62, 0.23, 34.39], [-13.02, -3.15, 33.76], [-9.39, -1.51, 32.5], [-14.03, -1.76, 31.77], [-11.72, -0.7, 31.81], [-8.86, 0.58, 31.08], [-11.39, -2.39, 29.87], [-8.55, -1.13, 29.1], [-13.71, -1.61, 29.18], [-10.86, -0.35, 28.37], [-13.44, -3.31, 27.24], [-10.48, -2.03, 26.34], [-8.17, -0.94, 26.49], [-12.85, -1.23, 25.84]], "largest_force_eV_per_A": 0.049}, "notes_on_the_results": {"warnings": ["TaAs has few states at its Fermi level, which its faces, strain or doping can therefore move, and it's calculated without spin–orbit coupling."]}, "run_times": ["structure search with the learned potential PET-MAD and D3 (224 atoms): 669 s on 16 vCPUs (AMD EPYC).", "r²SCAN+rVV10 potentials and edges of a bulk crystal in our DFT code (16 atoms): 10 s on 16 vCPUs (AMD EPYC).", "HSE06 band edges of a bulk crystal in our DFT code (16 atoms): 15 s on 16 vCPUs (AMD EPYC).", "r²SCAN+rVV10 relaxation of a slab in our DFT code, 3 runs (80 to 224 atoms): 500 to 2,536 s each on 16 vCPUs (Intel Xeon).", "r²SCAN+rVV10 single point of a slab in our DFT code (224 atoms): 371 s on 60 vCPUs (AMD EPYC).", "r²SCAN+rVV10 single point of a slab in our DFT code, 2 runs (80 to 144 atoms): 158 to 225 s each on 16 vCPUs (AMD EPYC, Intel Xeon)."]}